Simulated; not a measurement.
{"series": "The size of C on a site of O in crystals with a gap, at the charge +1", "what_changes": "the host", "about": "These values are gathered from the members' own records, and the series may have further members that aren't given here. A pair of members is compared in the methods that have both. The methods disagree on it if two put it in opposite orders, each by more than any stated margin, and it's otherwise too close to tell if one is within that margin. Signs are counted likewise. A percentage is null where the mean size is within the margin. Agreement between methods doesn't show that they're right.", "quantities": [{"quantity": "the relaxation volume with the Fermi level tied to the conduction band's edge, in Å³", "methods_and_checks": ["Plane-wave PAW DFT, from supercells' stresses, with each method on its own lattice. Against measurements, and as a share of their mean size, HSE06 missed the volumes of 12 dopants in Si, Ge, GaAs and diamond by 20% on average, the pressure shifts of 16 levels in Si, Ge, GaAs and InP by 19%, and the traceless dipoles of 6 defects in Si and diamond by 26%, with every clear sign right. Most of those levels' shifts are largely the band's own. No other host was checked, and so no oxide or nitride."], "members": [{"member": "monoclinic HfO2", "HSE06": 2.4, "DD-r²SCAN": 3.3, "r²SCAN": 3.2}, {"member": "polar orthorhombic HfO2", "HSE06": 5.6, "DD-r²SCAN": 5.3, "r²SCAN": 5.3}], "agreement": {"margin": 0.7, "all methods": {"on_each_member's_sign": {"agree": 2, "disagree": 0}, "on_each_pair's_order": {"agree": 1, "disagree": 0}}, "DD-r²SCAN against HSE06": {"on_each_member's_sign": {"agree": 2, "disagree": 0}, "on_each_pair's_order": {"agree": 1, "disagree": 0}, "mean_difference": 0.3, "mean_absolute_difference_as_percent_of_the_mean_size": 15.0, "mean_absolute_difference_in_changes_between_members_as_percent_of_their_mean_size": 37.5}, "r²SCAN against HSE06": {"on_each_member's_sign": {"agree": 2, "disagree": 0}, "on_each_pair's_order": {"agree": 1, "disagree": 0}, "mean_difference": 0.25, "mean_absolute_difference_as_percent_of_the_mean_size": 13.8, "mean_absolute_difference_in_changes_between_members_as_percent_of_their_mean_size": 34.4}}}]}